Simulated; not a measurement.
{"series": "Selective deposition: each precursor on a layer of SiMe₂(C₂H₄CF₃)(NMe₂) [(dimethylamino)dimethyl(3,3,3-trifluoropropyl)silane] on methylated amorphous SiO₂ (a model of SiOCH), with 2.8 Si–CH₃ and 1.4 OH per nm²", "what_changes": "the precursor", "about": "These values are gathered from the members' own records, and the series may have further members that aren't given here. A pair of members is compared in the methods that have both. The methods disagree on it if two put it in opposite orders, each by more than any stated margin, and it's otherwise too close to tell if one is within that margin. Signs are counted likewise. A percentage is null where the mean size is within the margin. Agreement between methods doesn't show that they're right.", "quantities": [{"quantity": "the whole precursor's adsorption energy on the full layer, in eV", "methods_and_checks": ["Plane-wave PAW DFT on slabs in the DFT code. Learned potentials proposed the structures, r²SCAN+rVV10 converged them, and any other method is a single point on those. Energies have no zero-point terms. Each member has the fastest of its searched reactions, by transition-state theory at 250 °C and 10 Pa, so the sort can change along the series. A product can fall back until its by-product leaves, or until a further step uses it up, which is assumed to take a second. An H atom that splits off an arriving molecule on a metal is assumed not to return. The layer is one packing in a small periodic cell, on an ideal slab, and a missing molecule repeats in every cell. A real layer has a range of gaps, and boundaries and dirt, and can spread aside to make room. A co-reactant can also change it, as by hydrolysing a silane's remaining ligands. So these numbers don't say whether a real film grows. No barrier in a layer has been checked against a measurement. Forty cases on layers were searched again, from another seed and with twice the effort. In r²SCAN+rVV10, 76 bound states moved by 0.06 eV on average (5% of the binding), and three were lower by 0.2 to 0.9 eV. 126 reactions' tops moved by 0.15 eV (13% of their mean distance from the gas's level): 12 were lower by 0.2 to 1.3 eV, and 14 higher by 0.2 to 1.0. So the fastest rate at 250 °C moved over a hundredfold on 17 of 75 faces. Both searches share their potentials and their rules for sites, and can miss the same path. These are calculated steps on ideal slabs, and no forecast of whether or where a film grows, even where the methods agree. A rule that we built on such steps called 22 of 50 published cases of selective deposition rightly (44%), where always saying “no selectivity” gets 25."], "members": [{"member": "Ru(EtCp)₂ [bis(ethylcyclopentadienyl)ruthenium]", "r²SCAN+rVV10": -0.71, "rev-vdW-DF2": -0.67, "optB88-vdW": -1.0, "HSE06-D3(BJ)": -0.8, "ωB97M-V": -0.82}, {"member": "Ru(tmm)(CO)₃ [tricarbonyl(trimethylenemethane)ruthenium]", "r²SCAN+rVV10": -0.6, "rev-vdW-DF2": -0.53, "optB88-vdW": -0.78, "HSE06-D3(BJ)": -0.63, "ωB97M-V": -0.63}], "agreement": {"margin": 0.1, "all methods": {"on_each_member's_sign": {"agree": 2, "disagree": 0}, "on_each_pair's_order": {"agree": 1, "disagree": 0}}, "rev-vdW-DF2 against r²SCAN+rVV10": {"on_each_member's_sign": {"agree": 2, "disagree": 0}, "on_each_pair's_order": {"agree": 1, "disagree": 0}, "mean_difference": 0.055, "mean_absolute_difference_as_percent_of_the_mean_size": 8.4, "mean_absolute_difference_in_changes_between_members_as_percent_of_their_mean_size": 27.3}, "optB88-vdW against r²SCAN+rVV10": {"on_each_member's_sign": {"agree": 2, "disagree": 0}, "on_each_pair's_order": {"agree": 1, "disagree": 0}, "mean_difference": -0.235, "mean_absolute_difference_as_percent_of_the_mean_size": 35.9, "mean_absolute_difference_in_changes_between_members_as_percent_of_their_mean_size": 100.0}, "HSE06-D3(BJ) against r²SCAN+rVV10": {"on_each_member's_sign": {"agree": 2, "disagree": 0}, "on_each_pair's_order": {"agree": 1, "disagree": 0}, "mean_difference": -0.06, "mean_absolute_difference_as_percent_of_the_mean_size": 9.2, "mean_absolute_difference_in_changes_between_members_as_percent_of_their_mean_size": 54.5}, "ωB97M-V against r²SCAN+rVV10": {"on_each_member's_sign": {"agree": 2, "disagree": 0}, "on_each_pair's_order": {"agree": 1, "disagree": 0}, "mean_difference": -0.07, "mean_absolute_difference_as_percent_of_the_mean_size": 10.7, "mean_absolute_difference_in_changes_between_members_as_percent_of_their_mean_size": 72.7}}}, {"quantity": "the energy of the fastest reaction's top on the full layer, from the reactants, in eV", "methods_and_checks": ["Plane-wave PAW DFT on slabs in the DFT code. Learned potentials proposed the structures, r²SCAN+rVV10 converged them, and any other method is a single point on those. Energies have no zero-point terms. Each member has the fastest of its searched reactions, by transition-state theory at 250 °C and 10 Pa, so the sort can change along the series. A product can fall back until its by-product leaves, or until a further step uses it up, which is assumed to take a second. An H atom that splits off an arriving molecule on a metal is assumed not to return. The layer is one packing in a small periodic cell, on an ideal slab, and a missing molecule repeats in every cell. A real layer has a range of gaps, and boundaries and dirt, and can spread aside to make room. A co-reactant can also change it, as by hydrolysing a silane's remaining ligands. So these numbers don't say whether a real film grows. No barrier in a layer has been checked against a measurement. Forty cases on layers were searched again, from another seed and with twice the effort. In r²SCAN+rVV10, 76 bound states moved by 0.06 eV on average (5% of the binding), and three were lower by 0.2 to 0.9 eV. 126 reactions' tops moved by 0.15 eV (13% of their mean distance from the gas's level): 12 were lower by 0.2 to 1.3 eV, and 14 higher by 0.2 to 1.0. So the fastest rate at 250 °C moved over a hundredfold on 17 of 75 faces. Both searches share their potentials and their rules for sites, and can miss the same path. These are calculated steps on ideal slabs, and no forecast of whether or where a film grows, even where the methods agree. A rule that we built on such steps called 22 of 50 published cases of selective deposition rightly (44%), where always saying “no selectivity” gets 25."], "members": [{"member": "Ru(EtCp)₂ [bis(ethylcyclopentadienyl)ruthenium]", "note": "O–H* + Ru(EtCp)₂ → O–Ru(EtCp)* + EtCpH. Somewhere on its path other bonds changed too, or an inhibitor was pushed up.", "r²SCAN+rVV10": 1.86, "rev-vdW-DF2": 1.91, "optB88-vdW": 1.49, "HSE06-D3(BJ)": 1.99, "ωB97M-V": 2.09}, {"member": "Ru(tmm)(CO)₃ [tricarbonyl(trimethylenemethane)ruthenium]", "note": "Ru(tmm)(CO)₃ → Ru(tmm)(CO)₂* + CO.", "r²SCAN+rVV10": 1.34, "rev-vdW-DF2": 1.45, "optB88-vdW": 1.07, "HSE06-D3(BJ)": 1.32, "ωB97M-V": 1.05}], "agreement": {"margin": 0.1, "all methods": {"on_each_member's_sign": {"agree": 2, "disagree": 0}, "on_each_pair's_order": {"agree": 1, "disagree": 0}}, "rev-vdW-DF2 against r²SCAN+rVV10": {"on_each_member's_sign": {"agree": 2, "disagree": 0}, "on_each_pair's_order": {"agree": 1, "disagree": 0}, "mean_difference": 0.08, "mean_absolute_difference_as_percent_of_the_mean_size": 5.0, "mean_absolute_difference_in_changes_between_members_as_percent_of_their_mean_size": 11.5}, "optB88-vdW against r²SCAN+rVV10": {"on_each_member's_sign": {"agree": 2, "disagree": 0}, "on_each_pair's_order": {"agree": 1, "disagree": 0}, "mean_difference": -0.32, "mean_absolute_difference_as_percent_of_the_mean_size": 20.0, "mean_absolute_difference_in_changes_between_members_as_percent_of_their_mean_size": 19.2}, "HSE06-D3(BJ) against r²SCAN+rVV10": {"on_each_member's_sign": {"agree": 2, "disagree": 0}, "on_each_pair's_order": {"agree": 1, "disagree": 0}, "mean_difference": 0.055, "mean_absolute_difference_as_percent_of_the_mean_size": 4.7, "mean_absolute_difference_in_changes_between_members_as_percent_of_their_mean_size": 28.8}, "ωB97M-V against r²SCAN+rVV10": {"on_each_member's_sign": {"agree": 2, "disagree": 0}, "on_each_pair's_order": {"agree": 1, "disagree": 0}, "mean_difference": -0.03, "mean_absolute_difference_as_percent_of_the_mean_size": 16.2, "mean_absolute_difference_in_changes_between_members_as_percent_of_their_mean_size": 100.0}}}]}